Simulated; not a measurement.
{"title": "Diffusion of Cd through TaC, as an interstitial", "series": ["Cd in conducting carbides, between the sites", "Guests in TaC, between the sites"], "method": "Plane-wave PAW DFT in our DFT code, in a neutral periodic cell of the ideal crystal, of fixed size, at 0 K, with no zero-point energy or spin–orbit coupling. The learned potential PET-OMat-S 1.0 proposed starting structures, and gives none of the values. r²SCAN relaxed them with quicker settings: a 2×2×2 k-mesh, a smearing of 0.2 eV, coarser grids, larger cores for a host's late metals, and plane waves that fade out around 390 eV. r²SCAN's energies are single points at those structures, on a 5×5×5 mesh (interpolated from a coarser one) with that cutoff at 390 eV and a search for lower electronic and magnetic states, and are extrapolated from a smearing of 0.1 eV to none. PBEsol, RPBE and optB86b-vdW gave single points on the coarse mesh, with spin only where r²SCAN has moments and with those structures stretched to each one's own lattice, and take r²SCAN's correction for the mesh. Tantalum has 13 valence electrons.", "search": "The potential found 9 forms and tried 62 paths between them. r²SCAN then made 12 relaxations, screened the saddles that could matter by single points, and made 4 climbing-image elastic bands, from bent starts. No saddle's vibrations were calculated. The search lets the guest push out a host atom that stays near, but adds no other defect to the ideal crystal. This is diffusion through the perfect lattice, while in a real film grain boundaries are often much faster.", "definitions": "The migration barrier is the highest saddle of the lowest path found on which the guest can travel without end, over the defect's lowest form. The highest saddle over the guest's own element is the solution energy plus the barrier. The guest comes from hexagonal close-packed Cd. The host's formation energy takes its carbon from diamond. A relaxation volume is by how much the defect would swell a free crystal, and directions are on the conventional cell's three axes.", "known_errors": "Interstitials' barriers in compounds haven't been checked against measurements. In tests, a final mesh 1.6 times as dense moved 9 barriers by 0.01 eV on average (0.4% of their size, and 0.03 eV at most), and 21 vacancies' formation energies by 0.03 eV on average (1.4% of their size, and 0.13 eV at most). Cells of twice the size moved 14 barriers by 0.09 eV on average (3.0% of their size, and 0.39 eV at most), and 12 vacancies' formation energies by 0.07 eV on average (2.3% of their size, and 0.29 eV at most). VASP in our DFT code's place moved 7 barriers by 0.01 eV on average (0.3% of their size, and 0.02 eV at most), and 4 vacancies' formation energies by 0.01 eV on average (0.3% of their size, and 0.02 eV at most). The search can miss a lower path or form. Of 53 routes that a test searched again, twice as hard and with other potentials, 4 ended with a saddle or a resting form over 0.1 eV lower, and 2 with one that much higher, by up to 23% of the barrier. ", "host": {"name": "TaC", "structure": "rock salt", "space_group": "Fm-3m (225)", "r²SCAN lattice constants, Å": [4.462, 4.462, 4.462], "r²SCAN bulk modulus, GPa": 336, "supercell": "128 sites, at least 12.62 Å from their images", "formation energy, eV per atom": {"r²SCAN": -0.74, "PBEsol": -0.68, "RPBE": -0.65, "optB86b-vdW": -0.7}, "r²SCAN mean Bader charges, e": {"Ta": 2.01, "C": -2.01}, "r²SCAN chemical potentials, in eV from the pure elements'": {"Ta-rich (where C vacancies cost nothing)": {"Ta": -0.85, "C": -0.63}, "C-rich": {"Ta": -1.48, "C": 0.0}}}, "values": {"migration barrier, eV": {"r²SCAN": 2.9, "PBEsol": 3.3, "RPBE": 3.05, "optB86b-vdW": 3.15}, "solution energy, eV": {"r²SCAN": 12.15, "PBEsol": 11.8, "RPBE": 11.8, "optB86b-vdW": 11.75}, "highest saddle over the guest's own element, eV": {"r²SCAN": 15.05, "PBEsol": 15.1, "RPBE": 14.85, "optB86b-vdW": 14.91}, "directions": "That barrier is for travel in all three dimensions.", "with the guest never resting on a host atom's site": {"lowest such form over the lowest of all, eV": {"r²SCAN": 1.2, "PBEsol": 1.57, "RPBE": 1.49, "optB86b-vdW": 1.5}, "migration barrier from that form, eV": {"r²SCAN": 1.7, "PBEsol": 1.73, "RPBE": 1.56, "optB86b-vdW": 1.65}}, "agreement": "r²SCAN, PBEsol, RPBE and optB86b-vdW put the migration barrier from 2.90 to 3.30 eV, a spread of 14% of r²SCAN's value."}, "rates": {"about": "Each is log₁₀ of a rate in s⁻¹, as ν exp(−E/kT) with that functional's energy. ν is 3.8 THz, the frequency in a sine-shaped well of the limiting hop's r²SCAN height, length and mass. That leaves out the entropy and the number of equivalent hops, which can add two or more decades, and an error of 0.1 eV is 0.75 decades at 400 °C.", "one interstitial's passages over the highest saddle": {"100 °C": {"r²SCAN": -26.6, "PBEsol": -32.0, "RPBE": -28.7, "optB86b-vdW": -30.0}, "400 °C": {"r²SCAN": -9.1, "PBEsol": -12.1, "RPBE": -10.3, "optB86b-vdW": -11.0}, "800 °C": {"r²SCAN": -1.0, "PBEsol": -2.9, "RPBE": -1.8, "optB86b-vdW": -2.2}}}, "the lowest form, in r²SCAN": {"form": "The guest is on a site of C, 0.03 Å from its centre. An atom of C (2.1 Å from the guest) lies off the sites, 1.38 Å from an atom of C.", "guest's nearest atoms' distances, Å": {"C": [2.09], "Ta": [2.52, 2.52, 2.53, 2.54, 2.57, 2.57]}, "guest's Bader charge, e": -0.39, "guest's Bader volume, Å³": 15.3, "guest's moment, μB": 0.0, "relaxation volume, Å³": 26.3, "atoms around the guest (x y z from it, Å)": "C 1.44 -1.45 -0.43; Ta -2.52 0.05 0.04; Ta -0.05 2.52 0.03; Ta -0.02 0.03 2.53; Ta -0.03 0.04 -2.54; Ta -0.23 -2.56 0.07; Ta 2.56 0.23 0.05; C 2.22 0.01 2.24; C -2.26 0.02 -2.22; C -0.01 -2.23 2.25; C -0.01 2.26 -2.22; C -2.25 2.25 0.02; C -0.01 2.25 2.26; C -0.08 -2.24 -2.28; C -2.25 0.02 2.27; C 2.24 0.08 -2.28; C -2.31 -2.23 0.03; C 2.24 2.31 0.03; C 2.34 -2.34 0.13"}, "the highest saddle, in r²SCAN": {"on a hop in which": "the guest moves 2.23 Å", "guest's nearest atoms' distances, Å": {"C": [1.97, 1.97], "Ta": [2.32, 2.32]}, "guest's Bader charge, e": 0.39, "guest's Bader volume, Å³": 11.9, "guest's moment, μB": 0.0, "relaxation volume, Å³": 28.8, "atoms around the guest (x y z from it, Å)": "C 1.39 0.00 -1.39; C -1.39 0.00 1.39; Ta -1.64 0.01 -1.64; Ta 1.64 -0.01 1.64; C -1.16 -2.15 -1.15; C 1.16 2.15 1.16; C -1.16 2.16 -1.16; C 1.16 -2.16 1.16; Ta 1.18 -2.28 -1.18; Ta 1.18 2.28 -1.18; Ta -1.18 -2.28 1.18; Ta -1.18 2.28 1.18"}, "path": {"about": "Energies here are r²SCAN's with the quicker settings, over form A, which is the lowest with the final ones. These hops can be repeated without end, and each round advances the guest by 1.58 Å along [0 1 1] on average.", "forms": {"A": {"energy, eV": 0.0, "form": "The guest is on a site of C, 0.03 Å from its centre. An atom of C (2.1 Å from the guest) lies off the sites, 1.38 Å from an atom of C."}, "B": {"energy, eV": 1.23, "form": "The guest lies off the sites, 1.93 Å from the nearest."}}, "hops": [{"from": "B", "to": "B", "in which": "the guest moves 2.23 Å", "top, eV": 2.95}]}, "run_times": ["r²SCAN relaxation of the perfect supercell, in our DFT code (128 atoms): 65 s on 16 vCPUs (AMD EPYC).", "r²SCAN single points at the full cutoff, on the fine mesh with a search for lower electronic states, and on the coarse mesh, in our DFT code (128 atoms): 639 s on 16 vCPUs (AMD EPYC).", "single points in PBEsol, RPBE, optB86b-vdW, in our DFT code (128 atoms): 100 s on 8 vCPUs (AMD EPYC).", "relaxations of a reference crystal or molecule in each functional, in our DFT code, 8 runs (1 to 8 atoms): 4 to 20 s each on 8 vCPUs (AMD EPYC, AMD EPYC 9755, Intel Xeon 6975P-C).", "a search for forms and paths with the learned potential PET-OMat-S 1.0, which only proposes structures (129 atoms): 1,021 s on 8 vCPUs (Intel Xeon).", "a stretch of the search for the lowest path, which is many r²SCAN relaxations and elastic bands, in our DFT code (129 atoms): 153 s on one H100.", "r²SCAN single points at the full cutoff, on the fine mesh with a search for lower electronic states, and on the coarse mesh, in our DFT code, 3 runs (129 atoms): 27 to 34 s each on one H100.", "single points in PBEsol, RPBE, optB86b-vdW, in our DFT code (129 atoms): 22 s on one H100."]}